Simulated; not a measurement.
{"series": "Core-level shifts of the host's atoms around a guest on a site of S next to N on a site of S in bulk 2H-MoS₂", "what_changes": "the guest and the charge, and with them at times the shape or the kind of site", "about": "These values are gathered from the members' own records, and the series may have further members that aren't given here. A pair of members is compared in the methods that have both. The methods disagree on it if two put it in opposite orders, each by more than any stated margin, and it's otherwise too close to tell if one is within that margin. Signs are counted likewise. A percentage is null where the mean size is within the margin. Agreement between methods doesn't show that they're right.", "quantities": [{"quantity": "the Mo 3d shift of the defect's own Mo, or else of the one whose bonds it changes most, or if our count of bonds finds none, of the one within 5.5 Å that has the largest initial-state shift, against its own site in the perfect crystal (or, if it's on none, the mean of the sites), in eV", "methods_and_checks": ["Each is a ΔSCF shift in VASP, with a whole core hole, on r²SCAN's structure in a cell of 120 sites, and is positive for a higher binding energy. A small v is a vacancy. This method missed its lab check: r²SCAN's shifts of hosts' atoms were a mean 56% off those measured for the same bonds at surfaces, at interfaces and in films, mostly too large at charged defects and too small at neutral ones, and its shifts of guests were 89% off. That of Si–H in silicon had the wrong sign, and no metal's line was checked. In our test on one pair of gas molecules, the frozen core of this PAW file for Mo made the Mo 3d shift 7% larger than all-electron ΔSCF's in PySCF."], "members": [{"member": "C_S–N_S(-1)", "note": "The Mo is on or near a site of its own, 2.0 Å from the nearest part of the defect, and has 1 C at 2.02 Å, 1 N at 2.04 Å and 4 S at 2.38 to 2.39 Å.", "r²SCAN": -0.56, "HSE06": -0.57, "PBEsol": -0.55}, {"member": "Cl_S–N_S(0)", "note": "The Mo is on or near a site of its own, 2.0 Å from the nearest part of the defect, and has 1 N at 2.00 Å, 4 S at 2.40 Å and 1 Cl at 2.52 Å.", "r²SCAN": 0.26, "HSE06": 0.29, "PBEsol": 0.24}, {"member": "F_S–N_S(0)", "note": "The Mo is on or near a site of its own, 2.0 Å from the nearest part of the defect, and has 1 N at 1.98 Å, 1 F at 2.27 Å and 4 S at 2.39 to 2.40 Å.", "r²SCAN": 0.34, "HSE06": 0.38, "PBEsol": 0.31}, {"member": "N_S–N_S(0)", "note": "The Mo is on or near a site of its own, 2.0 Å from the nearest part of the defect, and has 2 N at 2.03 Å and 4 S at 2.38 Å.", "r²SCAN": 0.15, "HSE06": 0.16, "PBEsol": 0.13}], "agreement": {"margin": 0.1, "all methods": {"on_each_member's_sign": {"agree": 4, "disagree": 0}, "on_each_pair's_order": {"agree": 5, "disagree": 0, "too_close_to_tell": 1}}, "HSE06 against r²SCAN": {"on_each_member's_sign": {"agree": 4, "disagree": 0}, "on_each_pair's_order": {"agree": 5, "disagree": 0, "too_close_to_tell": 1}, "mean_difference": 0.0175, "mean_absolute_difference_as_percent_of_the_mean_size": 6.9, "mean_absolute_difference_in_changes_between_members_as_percent_of_their_mean_size": 6.0}, "PBEsol against r²SCAN": {"on_each_member's_sign": {"agree": 4, "disagree": 0}, "on_each_pair's_order": {"agree": 5, "disagree": 0, "too_close_to_tell": 1}, "mean_difference": -0.015, "mean_absolute_difference_as_percent_of_the_mean_size": 6.1, "mean_absolute_difference_in_changes_between_members_as_percent_of_their_mean_size": 4.3}}}]}